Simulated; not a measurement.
{"property": "local vibrational modes of a defect", "host": "orthorhombic Si₂N₂O", "formula": "Si2N2O", "defect": "F on a site of O", "symbol": "F_O", "charge": "+1", "space_group_of_the_host": "Cmc2_1", "series": ["Local modes of an atom on a site of O in orthorhombic Si₂N₂O", "Local modes of F_O in orthorhombic Si₂N₂O, by charge", "Local modes of F_O(+1) across hosts"], "method": "Every value is calculated by DFT, and not measured, in the plane-wave PAW program VASP 6.6.1, and is in the meta-GGA r²SCAN unless it's under another method's name. The cell has 80 sites, on the lattice of r²SCAN in our DFT code, with one mean-value k-point, a cutoff of 500 eV and the PAW files F_GW_new, N_GW_new, O_GW_new and Si. Its charge has a uniform background, and its forces no correction for that. Each run began with a rough one in PBEsol, from neutral atoms, whose mismatch in charge can set off a BRMIX warning there. The form and spin that it starts from were the lowest at this charge in HSE06, in a search of many sites, shapes and spins in our DFT code, on an earlier build, in which this charge is stable for some Fermi levels. That leaves out states whose carrier spreads into the host's bands. Such a search misses a lower form in about 4% of cases. r²SCAN relaxed that start, and moved the light atom (F#1) by ±0.02 Å along three axes. The other force constants began as the perfect supercell's in r²SCAN, with guessed springs for new bonds. Those that a local mode needs were then calculated, by further moves along it, until at least 95% of it lay along calculated moves. That analysis is by our own code. To compare methods, the screened hybrid HSE06 and the GGAs PBEsol and RPBE were each set to relax the defect in that cell, and to move one light atom there along its stiffest axis. All keep that one lattice. Each method's own would change its values. There is no dispersion term, spin–orbit coupling, temperature or zero-point expansion of the lattice.", "lab_check": "For modes of heavier atoms, r²SCAN passed a check against 45 measured lines in semiconductors, with none in an oxide. It found no mode for one. Its harmonic values of the rest were 2.0% off on average and 9% at worst, and its changes between defects in one host were 8% off, with the right sign in 269 of the 270 that were over 3%. HSE06 was about 2% off, and PBEsol and RPBE 3 to 4% too low. Over both H and heavier atoms, 45 isotope shifts were 4.6% off. Most of the measured lines were read in abstracts, reviews and tables, and no mode in a gap of the host's bands was among them.", "known_error": "In 95 defects in oxides, nitrides and other crystals with wide gaps, a cell of about twice this size changed local modes by 0.5% on average and 2.6% at most, but for one that relaxed otherwise. A 2×2×2 k-mesh changed those of about 120 defects by 0.2% on average and 3% at most. Harder PAW files at 950 eV changed 115 defects' modes by 0.5% on average and 7% at most. Moving every atom changed three defects' by at most 0.2%. A mode near a band's edge can count as local in one cell and not in another, and one can be missed if it's weakly localised, above all in a gap, or if it lies mostly on a displaced neighbour. Under 1,000 cm⁻¹ HSE06's values, which come from its forces, are now and then rough. ", "definitions": "A local mode here lies outside the perfect crystal's phonon bands (over 1% above their top, or in a gap and 2.5% clear of them), and has at least 30% of its kinetic energy on the light atoms and their neighbours. The defect's other atoms may have modes of their own, which are given apart, and only where they were calculated and lie over 2% above the bands. The point group is that of the atoms within about 3 Å of the defect, to 0.05 Å. Modes that it makes degenerate are given as one, at their mean, since the cell's shape and its k-points can split them, and can lower the point group too. Wavenumbers are harmonic unless they're called anharmonic, and are for each element's commonest isotope. Whether a mode shows in infrared absorption or Raman scattering isn't calculated. A light atom's force constants and own wavenumbers are with every other atom held, along its three principal axes, and aren't lines of a spectrum. Its quartiles are those of the wavenumbers among which its kinetic energy along that axis is shared once all atoms move. Inside the host's bands these are rough, since they rest mostly on the perfect crystal's force constants, and are no sharp lines. A small v is a vacancy.", "structure_in_r²SCAN": {"shape": "One F lies on a 2-fold site of O, with 2 Si at 1.79 Å.", "point_group": "Cs", "atoms_Å": {"F#1": "0.000 0.000 0.000", "Si#2": "-1.739 0.333 -0.243", "Si#3": "1.740 0.333 -0.244"}, "largest_force_left_eV/Å": 0.009}, "electrons_in_r²SCAN": {"net_spin_μB": 0, "least_gap_within_one_spin_at_the_k_point_eV": 5.94, "energies_of_other_net_spins_above_it_unrelaxed_eV": {"2 μB": 5.99}}, "top_of_the_host's_phonon_bands_in_r²SCAN": "1209 cm⁻¹, from the force constants of a perfect cell of 160 sites. Those lack the long-range field of the longest longitudinal optical waves, which may lie higher, or in a gap. Without that field a gap among the optical bands can also close, and a mode in it then isn't listed.", "local_modes": "In r²SCAN none was found about F#1, whose motion is shared among the host's own modes, or only weakly localised.", "light_atoms_in_r²SCAN": [{"atom": "F#1", "neighbours_Å": {"Si#2": 1.787, "Si#3": 1.788}, "angle_between_them_°": 153, "principal_axes": [{"axis": "-1.00 0.01 0.00", "force_constant_eV/Å²": 14.9, "own_wavenumber_cm⁻¹": 462, "quartiles_cm⁻¹": [420, 470, 490]}, {"axis": "0.01 0.87 -0.49", "force_constant_eV/Å²": 5.18, "own_wavenumber_cm⁻¹": 272, "quartiles_cm⁻¹": [180, 230, 290]}, {"axis": "0.00 0.49 0.87", "force_constant_eV/Å²": 3.8, "own_wavenumber_cm⁻¹": 233, "quartiles_cm⁻¹": [200, 200, 230]}]}], "own_wavenumber_of_F#1_along_its_stiffest_axis": {"by_method_cm⁻¹": {"r²SCAN": 462, "HSE06": 457, "PBEsol": 459, "RPBE": 444}, "methods'_range_as_%_of_their_mean": 4.0}, "bonds_by_method_Å": {"mean from F#1 to Si#2 and Si#3": {"r²SCAN": 1.788, "HSE06": 1.787, "PBEsol": 1.791, "RPBE": 1.806}}, "host_crystal": {"primitive_cell_Å": ["0.0000 0.0000 4.8559", "4.4423 2.7505 0.0000", "-4.4423 2.7505 0.0000"], "supercell_matrices": {"80 sites": [[0, 2, 0], [1, -1, -2], [-2, 1, 0]]}}, "run_times": ["r²SCAN relaxation, force constants and local modes, in VASP, in the small cell (80 atoms): 814 s on 16 vCPUs (AMD EPYC).", "HSE06 relaxation and displacements, in VASP, in the small cell (80 atoms): 661 s on 32 vCPUs (AMD EPYC).", "PBEsol relaxation and displacements, in VASP, in the small cell (80 atoms): 194 s on 16 vCPUs (AMD EPYC).", "RPBE relaxation and displacements, in VASP, in the small cell (80 atoms): 344 s on 16 vCPUs (AMD EPYC).", "r²SCAN single point at another spin, in VASP, in the small cell (80 atoms): 117 s on 16 vCPUs (Intel Xeon)."]}